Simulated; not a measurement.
{"formula": "Ca2GeTe4", "space_group": "Pnma", "property": "effective masses", "method": {"name": "r²SCAN+rVV10 without spin–orbit coupling or phonons, as the bare bands' conductivity masses, averaged over each edge's carriers at 300 K", "program": "The DFT code and BoltzTraP2 26.3.1", "known_error": "In our tests against HSE06 with spin–orbit coupling, r²SCAN's mean masses were 8% off for the electrons of 12 semiconductors and 13% off for the holes of nine, which were mostly too light."}, "notes": ["A carrier's mass is the harmonic mean over directions.", "The distance to the next band is the least at one k-point, among the states within 0.1 eV of the edge.", "Spin–orbit coupling on its heavy atoms can change the masses markedly.", "Coordinates of k are in the reciprocal axes of the conventional cell.", "The remaining notes are on the crystal's structure and ground state.", "Without spin–orbit coupling, a narrow gap in r²SCAN+rVV10 of a compound of Sb, Te, Hg or Tl can be too wide as well as too narrow.", "With spin–orbit coupling a gap in r²SCAN+rVV10 is usually too narrow, so it needn't be nearer the real one than the gap without."], "caution": "The crystal's structure or ground state is in some doubt; see the notes after the results.", "values": {"electron_mass_mₑ": 0.68, "electron_masses_by_direction_mₑ": {"along b": 0.55, "along c": 0.74, "along a": 0.84}, "electron_density_of_states_mass_mₑ": 1.1, "effective_density_of_conduction_states_at_300_K_per_cm3": 2.8e+19, "conduction_bottom_at": "near k = (0, 0, 0.3)", "distance_to_the_next_conduction_band_eV": 0.13, "hole_mass_mₑ": 0.86, "hole_masses_by_direction_mₑ": {"along a": 0.67, "along b": 0.7, "along c": 1.8}, "hole_density_of_states_mass_mₑ": 1.4, "effective_density_of_valence_states_at_300_K_per_cm3": 4e+19, "valence_top_at": "Γ", "distance_to_the_next_valence_band_eV": 0.0}, "structure": {"cell": {"a": 15.201, "b": 9.173, "c": 7.169}, "sites": [["Ca", "4a", 0, 0, 0], ["Ca", "4c", 0.2287, 0.25, 0.4754], ["Ge", "4c", 0.4093, 0.25, 0.898], ["Te", "4c", 0.0672, 0.25, 0.7409], ["Te", "4c", 0.4087, 0.25, 0.2561], ["Te", "8d", 0.1732, 0.5308, 0.2468]], "relaxed_in": "r²SCAN+rVV10", "starting_structure": "a guess, made by putting other elements into another crystal's structure, and relaxing or resizing it with learned potentials"}, "ground_state": {"method": "r²SCAN+rVV10", "program": "dft", "energy_above_hull_meV_per_atom": 66, "magnetic_order": "none"}, "notes_on_the_results": {"notes": ["Two bands meet at the valence top, to within 5 meV.", "The remaining notes are on the crystal's structure and ground state.", "The ground state's band edges weren't searched for again with spin–orbit coupling, so its gap with that may be too wide."]}, "run_times": {"this_property": ["r²SCAN+rVV10 single point with band energies, 6 runs (28 atoms, 12 k-points): from 39 s (bands at 18 k-points) to 4.2 min (bands at 320 k-points) on 16 vCPUs (Intel Xeon), summing to 16 min.", "r²SCAN+rVV10 single point with band energies (28 atoms, 12 k-points, bands at 1 k-point): 12 s on 4 vCPUs (AMD EPYC).", "BoltzTraP2, band interpolation and Boltzmann transport (28 atoms, 10 bands, 591 irreducible k-points): 6 s on 4 vCPUs (Intel Xeon).", "Together these used 4.4 vCPU-hours."]}}